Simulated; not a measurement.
{"property": "nucleation of a metal on a surface: a small cluster, flat against heaped", "metal": "Ta", "atoms": 3, "substrate": "Ti(0001)", "series": ["Ta clusters on Ti(0001), by the number of atoms", "Clusters of 3 atoms on Ti(0001), by the metal", "Clusters of 3 Ta atoms, by the substrate"], "slab": "The slab was cut from the bulk crystal, and its lowest 32 atoms are held. Its cell has 64 atoms.", "method": "Plane-wave PAW DFT, with a dipole correction, a 3×3 k-mesh and 0.15 eV of Gaussian smearing, from which the energies are extrapolated to none. PBEsol (cutoff 420 eV) chose the structures. r²SCAN+rVV10 (450 eV) and RPBE (420 eV) relaxed those again wherever they give a value, with no wider search. Each of these has its own lattice constant, with r²SCAN+rVV10's c/a. In the DFT code each final energy had a search for lower electronic states with collinear spins, which doesn't try every magnetic order. There is no spin–orbit, zero-point or thermal term, and no vibrations were calculated. The free atom is in each method's lowest state, which needn't be the real atom's.", "search": "The learned potentials PET-MAD-S v1.6.0 and PET-OMat-S v1.0.0 (with D3) relaxed 200 random, grown and altered starts, and any that split or came within 4.3 Å of its periodic image was dropped. PBEsol at 420 eV on a 2×2 k-mesh shifted off Γ began to relax 2 of their low structures, and went on with 1, of which 1 had the full settings. A potential also chose some of the relaxations' steps, but every structure here ends on DFT's own forces (at most 0.06 eV/Å, or 0.08 in the other relaxed methods). In r²SCAN+rVV10 the lone adatom is a lower one, at another site or spin than the one that is printed, from a separate search for its diffusion in the same cell. The clusters had no such search, so that is left out of the agreement on the binding's sign.", "definitions": "A cluster is heaped if an atom sits on top of others, or stands over 1.2 Å above one and clearly further from the slab, so an upright one counts. Any other is called flat, and can be tilted, puckered or even three-dimensional. Either may be a saddle. One under which a bond of the slab has parted counts apart, as reacted. Reactions, alloying and defects weren't searched for. But for their difference, the energies are of the lower of flat and heaped, and a positive binding is a gain.", "known_errors": "This method missed our own marks against measurements. In r²SCAN+rVV10, dimers' binding on metals had a median error of 47% (0.09 eV; always guessing the measured median gives 34%), too strong in 6 of 14, with the right sign in 10 of 11 changes over 0.1 eV. Lone atoms' binding, nearly all on metals, had a median error of 26% (0.53 eV; always guessing the measured median gives 15%), too strong in 21 of 26, with the right sign in 48 of 62 changes over 0.1 eV. Whether the flat cluster of six is the lower gave the observed wetting in 50 of 59 pairs, and wrongly said 'wets' in 9 and 'does not wet' in 0, while guessing that metals alone are wetted gets 50. No nitride, silica or passivated face was among these. A search of twice the effort from another seed, on 25 random pairs of this sort, ended over 0.1 eV lower for 8 of 129 structures and as much higher for 1 (by at most 1.2 eV, or 11% of that one's binding against free atoms). It found 6 forms that the first hadn't, and missed 3. With a denser mesh (and a metal one layer thicker) or a wider sheet, the binding per atom of 12 clusters of four against free atoms moved by at most 0.09 eV (2%). Heaped less flat moved by at most 0.11 eV (10% of its mean size), but for one case whose new search missed the lowest heap, by 2.0 eV.", "doubts": ["Some of these results are doubtful; see the notes after them."], "energies_eV": {"binding per atom, against lone adatoms": {"PBEsol": 1.06, "r²SCAN+rVV10": 0.99, "RPBE": 0.99}, "binding of the last atom, against a lone adatom": {"PBEsol": 1.95, "r²SCAN+rVV10": 2.23, "RPBE": 2.03}, "energy per atom over the bulk metal": {"PBEsol": 1.0, "r²SCAN+rVV10": 1.31, "RPBE": 0.96}, "binding per atom, against free atoms": {"PBEsol": 7.93, "r²SCAN+rVV10": 7.0, "RPBE": 6.51}}, "agreement_on_the_sign": {"binding per atom, against lone adatoms": "all 2 methods agree"}, "forms_not_found": {"heaped": "The potentials' search gave no heaped structure, so DFT tried none."}, "structures_in_PBEsol": {"surface_cell_ang": [[11.6, 0.0], [5.8, 10.05]], "flat": {"shape": "planar", "raised_atoms": 0, "distances_between_neighbours_ang": [2.67, 2.67, 2.68], "each_atom's_nearest_in_the_slab_ang": ["Ti 2.58, Ti 2.70, Ti 2.86, Ti 2.89", "Ti 2.58, Ti 2.70, Ti 2.86, Ti 2.89", "Ti 2.58, Ti 2.70, Ti 2.86, Ti 2.89"], "heights_over_the_clean_slab's_highest_atom_but_H_ang": [1.96, 1.96, 1.96], "largest_move_of_a_slab_atom_but_H_ang": 0.36, "atoms'_Hirshfeld_moments_muB": [0.0, 0.0, 0.0], "moment_of_the_cell_muB": 13.4, "work_function_eV": 3.83, "binding_within_the_cluster_lifted_off_and_frozen_eV": 10.63, "binding_of_that_frozen_cluster_to_the_slab_eV": 13.16, "distance_to_its_periodic_image_ang": 9.4, "atoms_from_its_middle_ang": ["Ta -0.75 1.35 0.00", "Ta 1.54 -0.03 0.00", "Ta -0.80 -1.32 0.00"], "nearest_slab_atoms_ang": ["Ti -1.46 2.52 -2.19", "Ti 2.91 0.00 -2.19", "Ti -1.45 -2.53 -2.19", "Ti 0.00 0.00 -2.22", "Ti -2.70 0.01 -1.66", "Ti 1.36 2.33 -1.67", "Ti 1.34 -2.34 -1.66"]}}, "lone_adatom": {"binding_against_the_free_atom_eV": {"PBEsol": 6.87, "r²SCAN+rVV10": 6.0, "RPBE": 5.52}, "in_PBEsol": {"each_atom's_nearest_in_the_slab_ang": ["Ti 2.36, Ti 2.68, Ti 2.70"], "heights_over_the_clean_slab's_highest_atom_but_H_ang": [1.72], "largest_move_of_a_slab_atom_but_H_ang": 0.42, "atoms'_Hirshfeld_moments_muB": [0.6], "moment_of_the_cell_muB": 14.7, "work_function_eV": 4.19}}, "free_atom's_unpaired_electrons": {"PBEsol": 3.0, "r²SCAN+rVV10": 3.0, "RPBE": 3.0}, "bulk_metal_cohesive_energy_eV": {"PBEsol": 8.93, "r²SCAN+rVV10": 8.31, "RPBE": 7.48}, "clean_slab_in_PBEsol": {"work_function_eV": 4.47}, "other_runs": "Those of the lone adatom, the clean slab and the other references are in this pair's record of two atoms, and each smaller cluster's in its own.", "notes_on_the_results": {"doubts": ["Under the flat cluster of 2, the slab's own moment changed by -5 μB in PBEsol.", "The program questioned the state or energy of the lone adatom in PBEsol (unconfirmed_state), the flat cluster of 2 in PBEsol (unconfirmed_state), the flat cluster in PBEsol (unconfirmed_state) and the clean slab in PBEsol (unconfirmed_state).", "The clean slab is magnetic in PBEsol, r²SCAN+rVV10 and RPBE, which may be an artefact, and the energies there include whatever of that magnetism the metal quenches."]}, "run_times": ["search for a cluster's structures on the learned potential PET-MAD-S v1.6.0 (67 atoms): 268 s on 8 vCPUs (AMD EPYC).", "search for a cluster's structures on the learned potential PET-OMat-S v1.0.0 (67 atoms): 186 s on 8 vCPUs (AMD EPYC).", "PBEsol points of a first look at a cluster (first steps chosen on PET-MAD-S v1.6.0, corrected to them), in the DFT code (67 atoms): 223 s on 8 vCPUs (AMD EPYC).", "PBEsol points of a first look at a cluster (first steps chosen on PET-OMat-S v1.0.0, corrected to them), in the DFT code (67 atoms): 418 s on 8 vCPUs (Intel Xeon).", "PBEsol points that relax a cluster, with the search for lower states (first steps chosen on PET-MAD-S v1.6.0, corrected to them), in the DFT code (67 atoms): 2,340 s on 16 vCPUs (AMD EPYC).", "r²SCAN+rVV10 points that relax a cluster, with the search for lower states (first steps chosen on PET-MAD-S v1.6.0, corrected to them), in the DFT code (67 atoms): 1,398 s on 16 vCPUs (AMD EPYC).", "RPBE points that relax a cluster, with the search for lower states (first steps chosen on PET-MAD-S v1.6.0, corrected to them), in the DFT code (67 atoms): 392 s on 16 vCPUs (AMD EPYC).", "PBEsol single points of a cluster lifted off its slab, with the search for lower states, in the DFT code (3 atoms): 22 s on 8 vCPUs (Intel Xeon)."]}